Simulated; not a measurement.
{"formula": "Ba6Y2W3O18", "space_group": "R-3m", "property": "lattice thermal conductivity", "of": {"temperature_K": 300}, "method": {"name": "the phonons' Boltzmann equation with three-phonon, four-phonon and isotope scattering, and wave-like tunnelling between branches, on forces from r²SCAN", "program": "The DFT code, phono3py 4.13 and FourPhonon 1.3, with our own scripts for the force constants", "known_error": "In our test of r²SCAN near 300 K on 44 crystals that are bonded in three dimensions, it lay typically 13% above single crystals' measured values and 50% above polycrystals', and one in ten was off by a factor of 2."}, "notes": ["The crystal is taken as perfectly ordered, and any mixing of its elements on one kind of site, as in a solid solution, would usually lower the conductivity, and greatly if their masses differ widely.", "The conductivity is a mean over directions, for the perfect lattice as it is at 0 K, whether or not that survives to this temperature.", "The force constants were fitted to the forces in 50 randomly displaced supercells, with Born charges found by perturbation theory with r²SCAN.", "The strongest bonds set the cubic forces' share, which says little of a loosely held atom.", "The carriers' medians are weighted by the heat that each mode carries, and that of the free path needn't be the product of the other two. These medians follow whichever modes still carry the heat, so more scattering can raise them.", "Branches are counted from the lowest at each wavevector.", "The phonons' mesh has 243 wavevectors, and a listed mode's share of the heat is that of all its equivalent wavevectors together. The modes nearest Γ also stand for the longer waves that the mesh misses, so their shares, and those of the lowest frequencies, depend on the mesh. The four-phonon rates are sampled at random, so the lifetime and share of a mode that is scattered mostly that way can be far off.", "Tunnelling between branches is in the conductivity, and is left out of the shares of the heat and of the medians.", "An element's sites are numbered in the order in which the structure lists them.", "Wavevectors q are in the reciprocal axes of the conventional cell.", "The values leave out spin–orbit coupling.", "The remaining notes are on the crystal's structure and ground state.", "In a wide-gap oxide of Ti, V, Nb, Ta, Mo or W, the gap in r²SCAN is typically 0 to 15% below the measured edge of absorption, by our tests."], "values": {"conductivity_W_per_m_K": 1.9, "conductivity_by_axis_W_per_m_K": {"a": 2.1, "b": 2.1, "c": 1.5}, "isotopically_pure_conductivity_W_per_m_K": 1.9, "conductivity_in_100_nm_grains_W_per_m_K": 1.7, "conductivity_by_axis_within_one_100_nm_grain_W_per_m_K": {"a": 1.9, "b": 1.9, "c": 1.2}, "frequency_below_which_heat_is_carried_in_100_nm_grains_cm-1": {"50%": 74, "90%": 307}, "percent_of_heat_by_the_lowest_three_branches_in_100_nm_grains": 38, "lattice_thermal_diffusivity_mm2_per_s": 0.85, "isochoric_heat_capacity_MJ_per_m3_K": 2.27, "heat_carriers": {"median_free_path_nm": 7.9, "median_speed_km_per_s": 2.2, "median_lifetime_ps": 4.0, "percent_of_heat_capacity_that_carries_half_the_heat": 1.3}, "frequency_below_which_heat_is_carried_cm-1": {"50%": 57, "90%": 288}, "percent_of_heat_by_frequency_cm-1": {"0 to 50": 43, "50 to 100": 24, "100 to 150": 13, "150 to 200": 4, "200 to 250": 3, "250 to 300": 3, "300 to 350": 3, "350 to 400": 3, "over 400": 2}, "percent_of_heat_by_branch": {"1": 13, "2": 17, "3": 16, "4": 5, "5": 5, "6": 2, "7 to 87": 42}, "modes_that_carry_the_most_heat": [{"branch": 3, "at": "q = (1/9, 0, 0)", "equivalent_wavevectors": 6, "frequency_cm-1": 39, "speed_km_per_s": 5.1, "lifetime_ps": 11, "percent_of_heat": 8.3}, {"branch": 3, "at": "q = (0, 0, 1)", "equivalent_wavevectors": 2, "frequency_cm-1": 39, "speed_km_per_s": 4.7, "lifetime_ps": 17, "percent_of_heat": 4.6}, {"branch": 2, "at": "q = (1/9, 0, 0)", "equivalent_wavevectors": 6, "frequency_cm-1": 22, "speed_km_per_s": 2.9, "lifetime_ps": 19, "percent_of_heat": 4.5}, {"branch": 1, "at": "q = (1/9, 0, 0)", "equivalent_wavevectors": 6, "frequency_cm-1": 21, "speed_km_per_s": 3.0, "lifetime_ps": 15, "percent_of_heat": 3.9}, {"branch": 2, "at": "q = (1/9, 0, 1)", "equivalent_wavevectors": 6, "frequency_cm-1": 31, "speed_km_per_s": 2.6, "lifetime_ps": 14, "percent_of_heat": 2.5}, {"branch": 2, "at": "q = (0, 1/9, 1)", "equivalent_wavevectors": 6, "frequency_cm-1": 31, "speed_km_per_s": 2.6, "lifetime_ps": 12, "percent_of_heat": 2.4}, {"branch": 1, "at": "q = (1/9, 0, 1)", "equivalent_wavevectors": 6, "frequency_cm-1": 30, "speed_km_per_s": 2.8, "lifetime_ps": 9.0, "percent_of_heat": 1.9}, {"branch": 1, "at": "q = (1/9, 1/9, 1)", "equivalent_wavevectors": 12, "frequency_cm-1": 41, "speed_km_per_s": 2.4, "lifetime_ps": 6.9, "percent_of_heat": 1.7}], "heat_capacity_weighted_anharmonic_linewidth_percent_of_frequency": 3.0, "cubic_forces_at_classical_thermal_displacements_percent_of_harmonic": 16, "four_phonon_percent_of_heat_carrying_phonons_scattering": 15, "tunnelling_percent_of_conductivity": 25}, "structure": {"cell": {"a": 5.894, "c": 42.906}, "sites": [["Ba", "6c", 0, 0, 0.0884], ["Ba", "6c", 0, 0, 0.1872], ["Ba", "6c", 0, 0, 0.3639], ["Y", "6c", 0, 0, 0.2752], ["W", "3a", 0, 0, 0], ["W", "6c", 0, 0, 0.4491], ["O", "18h", 0.1531, 0.8469, 0.4186], ["O", "18h", 0.1546, 0.8454, 0.9743], ["O", "18h", 0.1579, 0.8421, 0.5302]], "relaxed_in": "r²SCAN", "starting_structure": "a guess, made by putting other elements into another crystal's structure, and relaxing or resizing it with learned potentials"}, "ground_state": {"method": "r²SCAN", "program": "dft", "energy_above_hull_meV_per_atom": 0, "magnetic_order": "none"}, "notes_on_the_results": {"notes": ["The conductivity would be 16% higher without four-phonon scattering, and 1% lower in the relaxation-time approximation.", "Our own correction for the longest sound waves, which phono3py's mesh samples poorly, gives 11% of the conductivity.", "The grains' walls are taken to scatter every phonon. The conductivity in grains includes 0.49 W/(m K) of tunnelling, which was calculated again with the walls' scattering added to the modes' widths. The values by axis within one grain include tunnelling.", "Tunnelling isn't calculated again for the mean values without four-phonon scattering and with one isotope of each element, but is held at 0.49 W/(m K).", "By the fitted force constants, the lowest optical mode at Γ is 44 cm⁻¹, moving the atoms mostly perpendicular to c, with 100% of its kinetic energy on O (47% on O3 and 34% on O1); and the lowest mode of the waves that double the cell, at q = (0, 0, 3/2), is 26 cm⁻¹, moving the atoms mostly perpendicular to c, with 40% of its kinetic energy on Ba (25% on Ba3 and 14% on Ba1), 29% on W (15% on W1 and 14% on W2), 18% on O and 13% on Y. Under 40 cm⁻¹ the fit can be off by tens of cm⁻¹, and can hide a weak instability. A mode can be low because its atoms are heavy, so these shares needn't show which atom is held most loosely. But a separate calculation by frozen waves gave 33 cm⁻¹ for the lowest optical mode at Γ. So at least one of the two calculations is off there, and the conductivity may be too.", "A separate calculation of its harmonic spectrum, by frozen waves, found no imaginary mode at its own wavevectors."]}, "run_times": {"this_property": ["Drawing of randomly displaced supercells: 2 s on 4 vCPUs (AMD EPYC).", "r²SCAN single point, 54 runs: from 10 s (87 atoms, 4 k-points) to 44 s (145 atoms, 6 k-points) on 16 vCPUs (AMD EPYC), summing to 17 min.", "r²SCAN DFPT permittivity and Born charges with their ground state (29 atoms, 25 k-points, further k-points of its own for the field's response): 35 s on 16 vCPUs (AMD EPYC).", "phono3py and FourPhonon, phonon Boltzmann transport with three-phonon scattering and randomly sampled four-phonon processes, after a fit of force constants to given forces (29 atoms, 243 three-phonon q-points): 23 min on 16 vCPUs (Intel Xeon).", "Together these used 11 vCPU-hours."]}}